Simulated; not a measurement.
{"material": "C2/m TaSb₂(20-1) on Ia-3 Dy₂O₃(110)", "family": "metals on semiconductors and insulators", "design": {"substrate": "Dy2O3", "film": "TaSb2", "fit": 1}, "method": "One abrupt interface between two stoichiometric slabs in vacuum, at 0 K, with the film strained to the substrate. Indices are on the axes of each space group's standard setting. Each crystal was relaxed beforehand in r²SCAN+rVV10 in VASP. The learned potential PET-MAD ranked its faces and endings, and with D3 chose the arrangement, and but for magnetic metals and some other magnets set the film's thinning and inner displacements and each slab's far face, which DFT holds as they are. r²SCAN+rVV10 in our DFT code (PAW, 480 eV, dipole correction) relaxed up to 6 Å on each side of the interface, and the same atoms of each slab alone, for up to three pairs of endings. The values are those of the pair with the highest work of separation less the cost of its two cuts, which is the potential's less what the bare slabs gain in DFT. Band edges are those of the unstrained bulk crystals in HSE06, plus any spin–orbit shift from r²SCAN in VASP, lined up by the atoms' potentials in each slab's middle, and followed to the interface along any field there.", "check_against_measurements": {"summary": "The barriers were compared with published measurements on 249 pairs, whatever face was measured and with a pair's two barriers related by its measured gap, and were 0.45 eV off for electrons and 0.53 for holes (root mean square), with the largest misses on wide gaps. Their differences between two substrates under one metal beat predicting none, though for electrons only narrowly without the gaps of over 5 eV, but those between two metals on one substrate didn't: they were 0.44 eV off against 0.38, though 70% of those measured at 0.2 eV or more had the right sign. The works were compared with those of 62 pairs, mostly from liquid drops on ceramics or glass and then raised by 28% (the median by which the solid metals' calculated surface energies exceed their liquids' measured surface tensions), and were 0.76 J/m² too high on average, most of all on nitrides, SiC and diamond, and their differences were worse than predicting none (1.04 against 0.54 J/m²). The dipole is unchecked. Where two metals' barriers were calculated to differ by 0.65 eV or more, the measured difference was typically a third of that, so a ranking of metals is the calculation's, and may not hold in real contacts. The 25 electron barriers that were calculated at 0.6 eV or less, with 1.5 eV or more for holes, were 0.5 eV too low on average. About a fifth of the library was added after this comparison: most of its magnets, ordered alloys and semimetals, every crystal of over 24 atoms, and those with Pr, Nd or a noble gas. Eleven electron barriers with those metals, seven of them Cr's, were then 0.77 eV off, or 0.43 without Cr on BN, which was 2.2 eV too low. Three more were stopped unfinished.", "properties": {"electron barrier": {"bar": "missed, with an error in a change of substrate of 0.63 eV, against a bar of 0.40 and 1.31 for predicting no change", "least_change_taken_as_resolved": "0.65 eV"}, "hole barrier": {"bar": "missed, with an error in a change of substrate of 0.80 eV, against a bar of 0.40 and 1.71 for predicting no change", "least_change_taken_as_resolved": "0.8 eV"}}, "failed": {"a barrier's change between two metals on one substrate": "an error of 0.44 eV, against a bar of 0.40 and 0.38 for predicting no change", "work of separation": "an error in a change of 1.04 J/m², against a bar of 0.45 and 0.54 for predicting no change"}}, "known_limit": "Against measurements of liquid metals on crystals with a gap, this method's works of separation did worse than predicting no change. They are those of ideal, clean faces, and can be many times the measured ones, above all on diamond, SiC and nitrides. Where our DFT code holds a lanthanide's 4f shell in the core, it uses pslibrary's PAW files with an added f projector. That projector was set by agreement with VASP, so a repeat in VASP isn't wholly independent.", "warnings": ["The 4f electrons of Dy are held in the core, as for a trivalent atom, by pslibrary's PAW files with an added f projector that was set by agreement with VASP.", "Only those faces of Dy₂O₃ that have small cells were tried, so it may have one of lower energy.", "Nothing tests how far the two crystals would react in time, or whether this interface could be grown. Other faces, endings or oxygen contents can give very different values."], "caution": "Some of these results are doubtful; see the notes after them.", "substrate": {"formula": "Dy2O3", "space_group": "Ia-3", "lattice_lengths_A": [10.57, 10.57, 10.57], "face": "(110)", "cells_in_the_ending": 1, "outer_planes_before_relaxing": "DyO₃, Dy₃O₂ at 0.4 Å, O at 0.6 Å, Dy₃O₃ at 2.1 Å", "on_the_relaxed_bare_face": "each element's outermost atom lies at a depth of 0.0 Å for O and 0.2 Å for Dy", "hse06_gap_eV": 5.49, "r2scan_rvv10_gap_without_spin_orbit_coupling_eV": 4.43, "spin_orbit_coupling_included": true, "bare_ionisation_energy_eV": 6.06, "bare_electron_affinity_eV": 0.57}, "film": {"formula": "TaSb2", "space_group": "C2/m", "lattice_lengths_A": [10.245, 3.672, 8.328], "face": "(20-1)", "cells_in_the_ending": 1, "outer_planes_before_relaxing": "Sb, Sb at 0.3 Å, Ta at 1.0 Å, Ta at 2.1 Å", "on_the_relaxed_bare_face": "each element's outermost atom lies at a depth of 0.0 Å for Sb and 1.1 Å for Ta", "note": "The lattice lengths are the unstrained crystal's, and the bare levels the strained film's.", "bare_work_function_eV": 4.9}, "fit": "3 cells of TaSb₂(20-1) on 1 of Dy₂O₃(110), with [1-32] along [1-1-1], in 79.0 Å² and 154 atoms; the film is strained by +3.3% and −4.0% in the plane and +0.5% along its normal", "values": {"electron_barrier_eV": 2.36, "hole_barrier_eV": 3.13, "work_of_separation_J_per_m2": 0.73, "shortest_distance_across_A": 2.09, "interface_dipole_eV": 1.97}, "standard_errors": {"work_of_separation_J_per_m2": 0.03, "electron_barrier_eV": 0.15, "hole_barrier_eV": 0.15, "interface_dipole_eV": 0.05, "shortest_distance_across_A": 0.03}, "definitions": {"electron_barrier_eV": "The substrate's conduction edge less the Fermi level.", "hole_barrier_eV": "The Fermi level less the substrate's valence edge.", "work_of_separation_J_per_m2": "The energy to part the interface into two relaxed slabs, with the film still strained.", "shortest_distance_across_A": "The shortest distance between an atom of the substrate and one of the film.", "interface_dipole_eV": "How far joining raises the film's levels against the substrate's, from where a common vacuum level puts them.", "standard_errors": "Rough allowances for tied endings, a field in a slab, charge in r²SCAN's bands or a semimetal's gap on the k-mesh. They aren't statistical, and leave out the method's own error."}, "search": ["the learned potential PET-MAD, with D3's dispersion, relaxed 64 placings of 2 pairs of endings, and has a work of separation of 0.86 J/m² for this one", "Dy₂O₃ ends, before relaxing and in one cell of its face, in DyO₃, Dy₃O₂ at 0.4 Å, O at 0.6 Å, Dy₃O₃ at 2.1 Å", "TaSb₂ ends, before relaxing and in one cell of its face, in Sb, Sb at 0.3 Å, Ta at 1.0 Å, Ta at 2.1 Å", "the potential has no spin, and was given Y in place of Dy"], "other_endings": ["in the same DFT with Dy₂O₃ ending in Dy₃O₃, DyO₃ at 0.4 Å, DyO₃ at 1.9 Å, Dy₃O₂ at 2.2 Å, which ranks 0.06 J/m² behind: electron barrier 2.67 eV, hole barrier 2.82 eV, dipole +1.87 eV and work of separation 0.67 J/m², with a bare ionisation energy of 5.86 eV for Dy₂O₃ and Sb–O nearest across (its joined cell's furthest atom, of O, moved 0.45 Å)", "another pair of endings ties with the first, in this ranking or in the potential's alone, so its values could have come first"], "bonding": "shortest distance across 2.09 Å (Sb–O, the film's atom first); contacts within 1.17 times their covalent radii and 0.7 Å of both atoms' shortest: Sb–O 2.5 per nm² at 2.09–2.18 Å, Sb–Dy 7.6 per nm² at 3.15–3.58 Å, Ta–Dy 2.5 per nm² at 3.61–3.83 Å", "structure": {"cell_A": [[9.154, 0.0, 0.0], [-3.051, 8.63, 0.0], [0.0, 0.0, 46.08]], "symbols": "Dy O O O Dy Dy O O O Dy O Dy O O Dy Dy O O Dy O Dy O O O Dy Dy O O O Dy O Dy O O Dy Dy O O Dy O Dy O O O Dy Dy O O O Dy O Dy O O Dy Dy O O Dy O Dy O O O Dy Dy O O O Dy O Dy O O Dy Dy O O Dy O Dy O O O Dy Dy O O O Dy O Dy O O Dy Dy O O Dy O Sb Sb Ta Ta Sb Sb Sb Sb Ta Ta Sb Sb Sb Sb Ta Ta Sb Sb Sb Sb Ta Ta Sb Sb Sb Sb Ta Ta Sb Sb Sb Sb Ta Ta Sb Sb Sb Sb Ta Ta Sb Sb Sb Sb Ta Ta Sb Sb Sb Sb Ta Ta Sb Sb", "substrate_atoms": 100, "positions_from_the_learned_potential_A": [[1.73, 5.12, 6.79], [5.41, 7.99, 6.76], [5.15, 0.82, 6.75], [3.92, 5.13, 6.83], [4.37, 2.92, 6.99], [-1.75, 7.25, 7.01], [6.48, 3.27, 7.14], [2.04, 3.06, 7.08], [-0.43, 5.51, 6.95], [7.3, 1.18, 7.17], [-0.76, 8.54, 8.38], [4.39, 6.59, 8.37], [2.03, 6.39, 8.5], [-0.49, 2.27, 8.66], [-1.5, 4.28, 8.63], [1.5, 8.61, 8.69], [6.59, 6.32, 8.78], [4.01, 2.17, 9.02], [1.68, 2.01, 8.98], [6.78, 0.09, 9.03], [-1.33, 7.39, 10.39], [6.59, 3.24, 10.44], [4.06, 5.6, 10.42], [-0.47, 5.25, 10.52], [1.72, 5.67, 10.62], [7.81, 1.36, 10.6], [2.05, 3.47, 10.69], [0.83, 7.83, 10.76], [0.85, 0.79, 10.78], [4.39, 3.39, 10.84], [3.9, 8.62, 12.15], [7.43, 4.45, 12.23], [-2.32, 6.71, 12.24], [3.78, 1.84, 12.39], [4.58, 6.47, 12.47], [1.53, 2.16, 12.47], [-0.73, 2.48, 12.56], [2.32, 6.24, 12.71], [1.72, 8.49, 12.72], [5.25, 4.32, 12.79], [7.82, 0.94, 14.1], [2.2, 3.51, 14.18], [-0.85, 5.11, 14.19], [1.0, 0.86, 14.27], [-1.72, 7.27, 14.34], [4.38, 2.96, 14.34], [0.47, 7.7, 14.42], [5.11, 7.37, 14.5], [5.63, 1.09, 14.51], [1.33, 5.53, 14.58], [5.38, 4.23, 15.89], [1.33, 2.3, 15.97], [8.16, 2.11, 15.98], [2.58, 6.61, 16.12], [4.58, 0.0, 16.21], [-1.53, 4.32, 16.21], [3.53, 2.02, 16.3], [-2.05, 6.52, 16.44], [4.77, 6.33, 16.45], [0.73, 4.4, 16.53], [4.77, 3.1, 17.84], [0.47, 7.54, 17.91], [1.0, 1.26, 17.93], [5.63, 0.93, 18.0], [7.82, 1.36, 18.08], [1.72, 5.67, 18.08], [5.11, 7.77, 18.16], [6.95, 3.52, 18.23], [3.9, 5.12, 18.24], [-1.72, 7.69, 18.32], [0.82, 4.32, 19.64], [4.37, 0.14, 19.74], [3.78, 2.39, 19.73], [6.84, 6.16, 19.91], [1.52, 2.15, 19.94], [4.59, 6.47, 19.94], [2.35, 6.82, 19.99], [8.41, 1.91, 20.18], [-1.34, 4.18, 20.18], [-0.88, 8.61, 20.29], [1.71, 5.31, 21.55], [5.25, 7.78, 21.76], [5.21, 0.87, 21.76], [4.03, 5.19, 21.73], [4.39, 3.01, 21.84], [-1.71, 7.28, 21.92], [6.59, 3.39, 21.93], [2.1, 3.1, 21.93], [-0.5, 5.37, 22.07], [7.44, 1.2, 22.06], [2.38, 0.06, 23.21], [4.27, 6.63, 23.42], [2.08, 6.76, 23.07], [-0.4, 2.3, 23.34], [-1.46, 4.2, 23.63], [4.54, 0.06, 23.73], [6.4, 6.03, 23.93], [4.01, 2.41, 24.01], [1.68, 2.02, 23.74], [6.91, 0.15, 24.09], [0.75, 3.37, 39.33], [4.12, 1.0, 39.1], [3.4, 3.67, 38.18], [3.0, 8.26, 37.15], [5.32, 2.3, 36.6], [1.67, 2.73, 36.15], [1.11, 5.28, 34.22], [4.6, 2.82, 33.9], [1.84, 2.62, 33.26], [6.49, 1.47, 32.1], [3.72, 1.27, 31.46], [2.13, 4.57, 31.14], [6.68, 1.37, 29.21], [3.0, 1.83, 28.79], [2.27, 4.48, 28.23], [4.88, 0.4, 27.29], [4.29, 2.97, 26.11], [0.53, 3.64, 26.11], [2.79, 6.25, 39.33], [6.16, 3.87, 39.1], [5.44, 6.54, 38.18], [8.09, 2.5, 37.15], [-1.79, 5.18, 36.6], [3.7, 5.61, 36.15], [3.14, 8.15, 34.22], [6.63, 5.7, 33.9], [3.87, 5.5, 33.26], [-0.63, 4.35, 32.1], [5.76, 4.14, 31.46], [4.16, 7.45, 31.14], [-0.46, 4.23, 29.23], [5.04, 4.65, 28.74], [4.31, 7.35, 28.16], [6.96, 3.31, 27.13], [6.35, 5.97, 26.17], [2.5, 6.41, 26.12], [7.87, 0.5, 39.33], [-0.96, 6.75, 39.1], [1.37, 0.79, 38.18], [0.97, 5.38, 37.15], [0.24, 8.06, 36.6], [5.73, 8.49, 36.15], [8.23, 2.4, 34.22], [-0.49, 8.58, 33.9], [5.9, 8.37, 33.26], [1.41, 7.23, 32.1], [-1.36, 7.02, 31.46], [0.1, 1.69, 31.14], [1.59, 7.1, 29.26], [-2.11, 7.53, 28.8], [0.24, 1.59, 28.19], [-0.15, 6.19, 27.23], [2.19, 0.15, 26.36], [7.38, 0.75, 26.04]], "relaxed_positions_A": [[1.73, 5.12, 6.79], [5.41, 7.99, 6.76], [5.15, 0.82, 6.75], [3.92, 5.13, 6.83], [4.37, 2.92, 6.99], [-1.75, 7.25, 7.01], [6.48, 3.27, 7.14], [2.04, 3.06, 7.08], [-0.43, 5.51, 6.95], [7.3, 1.18, 7.17], [-0.76, 8.54, 8.38], [4.39, 6.59, 8.37], [2.03, 6.39, 8.5], [-0.49, 2.27, 8.66], [-1.5, 4.28, 8.63], [1.5, 8.61, 8.69], [6.59, 6.32, 8.78], [4.01, 2.17, 9.02], [1.68, 2.01, 8.98], [6.78, 0.09, 9.03], [-1.33, 7.39, 10.39], [6.59, 3.24, 10.44], [4.06, 5.6, 10.42], [-0.47, 5.25, 10.52], [1.72, 5.67, 10.62], [7.81, 1.36, 10.6], [2.05, 3.47, 10.69], [0.83, 7.83, 10.76], [0.85, 0.79, 10.78], [4.39, 3.39, 10.84], [3.9, 8.62, 12.15], [7.43, 4.45, 12.23], [-2.32, 6.71, 12.24], [3.78, 1.84, 12.39], [4.58, 6.47, 12.47], [1.53, 2.16, 12.47], [-0.73, 2.48, 12.56], [2.32, 6.24, 12.71], [1.72, 8.49, 12.72], [5.25, 4.32, 12.79], [7.82, 0.94, 14.1], [2.2, 3.51, 14.18], [-0.85, 5.11, 14.19], [1.0, 0.86, 14.27], [-1.72, 7.27, 14.34], [4.38, 2.96, 14.34], [0.47, 7.7, 14.42], [5.11, 7.37, 14.5], [5.63, 1.09, 14.51], [1.33, 5.53, 14.58], [5.38, 4.23, 15.89], [1.33, 2.3, 15.97], [8.16, 2.11, 15.98], [2.58, 6.61, 16.12], [4.58, 0.0, 16.21], [-1.53, 4.32, 16.21], [3.53, 2.02, 16.3], [-2.05, 6.52, 16.44], [4.77, 6.33, 16.45], [0.73, 4.4, 16.53], [4.77, 3.1, 17.84], [0.47, 7.54, 17.91], [1.0, 1.26, 17.93], [5.63, 0.93, 18.0], [7.82, 1.36, 18.08], [1.72, 5.67, 18.08], [5.11, 7.77, 18.16], [6.95, 3.52, 18.23], [3.9, 5.12, 18.24], [-1.72, 7.69, 18.32], [0.84, 4.31, 19.62], [4.37, 0.14, 19.74], [3.79, 2.4, 19.73], [6.84, 6.16, 19.89], [1.53, 2.14, 19.94], [4.59, 6.47, 19.93], [2.35, 6.81, 19.98], [8.42, 1.91, 20.16], [-1.32, 4.18, 20.17], [-0.87, 8.62, 20.26], [1.74, 5.31, 21.53], [5.22, 7.8, 21.71], [5.22, 0.87, 21.75], [4.04, 5.19, 21.7], [4.39, 3.01, 21.83], [-1.71, 7.25, 21.91], [6.6, 3.39, 21.91], [2.11, 3.09, 21.94], [-0.46, 5.36, 22.02], [7.45, 1.21, 22.05], [2.4, 0.08, 23.18], [4.34, 6.63, 23.39], [2.12, 6.77, 23.05], [-0.37, 2.32, 23.3], [-1.47, 4.26, 23.58], [4.56, 0.05, 23.7], [6.45, 6.07, 23.63], [4.02, 2.45, 24.03], [1.7, 2.03, 23.75], [6.96, 0.14, 24.12], [0.65, 3.32, 39.42], [4.02, 0.94, 39.19], [3.3, 3.61, 38.27], [2.9, 8.2, 37.24], [5.22, 2.25, 36.68], [1.56, 2.68, 36.24], [1.0, 5.22, 34.31], [4.49, 2.77, 33.99], [1.73, 2.56, 33.35], [6.39, 1.42, 32.19], [3.62, 1.21, 31.55], [2.02, 4.52, 31.23], [6.57, 1.3, 29.25], [2.87, 1.74, 28.83], [2.17, 4.41, 28.26], [4.77, 0.32, 27.3], [4.2, 2.92, 26.15], [0.41, 3.58, 26.17], [2.68, 6.19, 39.42], [6.05, 3.82, 39.19], [5.33, 6.49, 38.27], [7.98, 2.45, 37.24], [-1.9, 5.12, 36.68], [3.59, 5.55, 36.24], [3.04, 8.1, 34.31], [6.53, 5.64, 33.99], [3.77, 5.44, 33.35], [-0.73, 4.29, 32.19], [5.65, 4.09, 31.55], [4.06, 7.39, 31.23], [-0.55, 4.15, 29.3], [4.93, 4.61, 28.8], [4.19, 7.3, 28.22], [6.87, 3.27, 27.19], [6.25, 5.9, 26.31], [2.39, 6.37, 26.16], [7.77, 0.44, 39.42], [-1.07, 6.69, 39.19], [1.26, 0.73, 38.27], [0.86, 5.32, 37.24], [0.13, 8.0, 36.68], [5.63, 8.43, 36.24], [8.12, 2.34, 34.31], [-0.59, 8.52, 33.99], [5.8, 8.32, 33.35], [1.3, 7.17, 32.19], [-1.47, 6.96, 31.55], [-0.01, 1.64, 31.23], [1.51, 7.02, 29.32], [-2.21, 7.49, 28.85], [0.11, 1.53, 28.19], [-0.23, 6.11, 27.3], [2.13, 0.04, 26.34], [7.27, 0.72, 26.1]], "largest_force_eV_per_A": 0.019}, "notes_on_the_results": {"warnings": ["TaSb₂ has few states at its Fermi level, which its faces, strain or doping can therefore move, and it's calculated without spin–orbit coupling."]}, "run_times": ["structure search with the learned potential PET-MAD and D3 (154 atoms): 509 s on 16 vCPUs (AMD EPYC).", "r²SCAN+rVV10 potentials and edges of a bulk crystal in our DFT code (40 atoms): 9 s on 16 vCPUs (AMD EPYC).", "HSE06 band edges of a bulk crystal in our DFT code (40 atoms): 116 s on 60 vCPUs (AMD EPYC).", "r²SCAN+rVV10 relaxation of a slab in our DFT code, 5 runs (54 to 154 atoms): 58 to 734 s each on 16 vCPUs (AMD EPYC, Intel Xeon).", "r²SCAN+rVV10 single point of a slab in our DFT code, 2 runs (154 atoms): 533 to 549 s each on 60 vCPUs (AMD EPYC, Intel Xeon).", "r²SCAN+rVV10 single point of a slab in our DFT code, 3 runs (54 to 100 atoms): 99 to 307 s each on 16 vCPUs (AMD EPYC)."]}